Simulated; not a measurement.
{"series": "The 180° wall on (010), with the tetragonal pattern reversed and the polar layers in register, which is locally Pbca, moving so that each oxygen stays within its own tetrahedron of cations, in HfO₂, on its own relaxed lattice, with a defect at (0.25, 0.25, 0.25) of the non-polar parent's cell, in a supercell of 168 sites", "what_changes": "the defect", "about": "These values are gathered from the members' own records, and the series may have further members that aren't given here. A pair of members is compared in the methods that have both. The methods disagree on it if two put it in opposite orders, each by more than any stated margin, and it's otherwise too close to tell if one is within that margin. Signs are counted likewise. A percentage is null where the mean size is within the margin. Agreement between methods doesn't show that they're right.", "quantities": [{"quantity": "the defect's binding energy to the wall, in eV", "methods_and_checks": ["Plane-wave PAW DFT at 0 K in the DFT code. The structures are r²SCAN+rVV10's, and the other methods are single points on those, scaled to their own lattices. No measured binding energy was found. In cells of 1.5 to 2.25 times the area, those of 54 cases in wurtzites changed on average by 7% of their mean size (one more took another form), three in PbTiO₃ by 27% and nine in HfO₂ by 23%."], "members": [{"member": "N in place of O, with a charge of −1", "r²SCAN+rVV10": 0.009, "r²SCAN": 0.01, "PBEsol": 0.009, "LDA": 0.007, "HSE06": 0.016}, {"member": "a proton bound to O, with a charge of +1", "note": "In 1 of the 9 states, which are marked below, the proton has left the named anion. Their energies include that hop, so no binding, barrier or difference between the domains is given that would rest on them. Beside the wall the search also found a form that is 0.76 eV under the lowest place in r²SCAN+rVV10. It isn't counted, since an atom had hopped or too much of the host had moved. ", "r²SCAN+rVV10": 0.241, "r²SCAN": 0.247, "PBEsol": 0.258, "LDA": 0.277, "HSE06": 0.232}, {"member": "a vacancy of O, neutral", "r²SCAN+rVV10": 0.006, "r²SCAN": 0.006, "PBEsol": 0.012, "LDA": 0.013, "HSE06": 0.007}, {"member": "a vacancy of O, with a charge of +2", "note": "In 1 of the 9 states, which are marked below, an atom has entered the vacancy's cage of counter-ions or gone over halfway to its site, or lies over 1.8 Å off the clean wall's path. Their energies include that hop, so no binding, barrier or difference between the domains is given that would rest on them. ", "r²SCAN+rVV10": -0.004, "r²SCAN": -0.003, "PBEsol": -0.003, "LDA": -0.005, "HSE06": -0.002}], "agreement": {"margin": 0.02, "all methods": {"on_each_member's_sign": {"agree": 1, "disagree": 0, "too_close_to_tell": 3}, "on_each_pair's_order": {"agree": 3, "disagree": 0, "too_close_to_tell": 3}}, "r²SCAN against r²SCAN+rVV10": {"on_each_member's_sign": {"agree": 1, "disagree": 0, "too_close_to_tell": 3}, "on_each_pair's_order": {"agree": 3, "disagree": 0, "too_close_to_tell": 3}, "mean_difference": 0.002, "mean_absolute_difference_as_percent_of_the_mean_size": 3.1, "mean_absolute_difference_in_changes_between_members_as_percent_of_their_mean_size": 2.4}, "PBEsol against r²SCAN+rVV10": {"on_each_member's_sign": {"agree": 1, "disagree": 0, "too_close_to_tell": 3}, "on_each_pair's_order": {"agree": 3, "disagree": 0, "too_close_to_tell": 3}, "mean_difference": 0.006, "mean_absolute_difference_as_percent_of_the_mean_size": 9.2, "mean_absolute_difference_in_changes_between_members_as_percent_of_their_mean_size": 7.6}, "LDA against r²SCAN+rVV10": {"on_each_member's_sign": {"agree": 1, "disagree": 0, "too_close_to_tell": 3}, "on_each_pair's_order": {"agree": 3, "disagree": 0, "too_close_to_tell": 3}, "mean_difference": 0.01, "mean_absolute_difference_as_percent_of_the_mean_size": 17.7, "mean_absolute_difference_in_changes_between_members_as_percent_of_their_mean_size": 16.5}, "HSE06 against r²SCAN+rVV10": {"on_each_member's_sign": {"agree": 1, "disagree": 0, "too_close_to_tell": 3}, "on_each_pair's_order": {"agree": 3, "disagree": 0, "too_close_to_tell": 3}, "mean_difference": 0.00025, "mean_absolute_difference_as_percent_of_the_mean_size": 7.3, "mean_absolute_difference_in_changes_between_members_as_percent_of_their_mean_size": 6.6}}}, {"quantity": "the barrier of the step through the defect, as the mean of its two directions, less the clean wall's, in eV", "methods_and_checks": ["Plane-wave PAW DFT at 0 K in the DFT code. The structures are r²SCAN+rVV10's, and the other methods are single points on those, scaled to their own lattices. These barriers are for a periodic cell, and none has been checked against a measurement. In AlN eight defects' effects on one changed by 100% of their mean size, on average, in a cell of twice the area."], "members": [{"member": "N in place of O, with a charge of −1", "r²SCAN+rVV10": 0.178, "r²SCAN": 0.159, "PBEsol": 0.167, "LDA": 0.193, "HSE06": 0.157}, {"member": "a vacancy of O, neutral", "r²SCAN+rVV10": -0.007, "r²SCAN": 0.007, "PBEsol": 0.008, "LDA": -0.001, "HSE06": 0.008}, {"member": "a vacancy of O, with a charge of +2", "note": "In 1 of the 9 states, which are marked below, an atom has entered the vacancy's cage of counter-ions or gone over halfway to its site, or lies over 1.8 Å off the clean wall's path. Their energies include that hop, so no binding, barrier or difference between the domains is given that would rest on them. Band 1 has more humps than its images resolve, so a lower form or path may have been missed. Band 1 passes a form that lies at least 111 meV below both its ends (16% of its height), which the values leave out. Band 1 has a well on its way. Between its images the highest climbs, upwards and downwards, are 0.70 and 0.55 eV in r²SCAN+rVV10, while the other values count only its top and its ends.", "r²SCAN+rVV10": -0.687, "r²SCAN": -0.609, "PBEsol": -0.643, "LDA": -0.755, "HSE06": -0.643}], "agreement": {"margin": 0.02, "all methods": {"on_each_member's_sign": {"agree": 2, "disagree": 0, "too_close_to_tell": 1}, "on_each_pair's_order": {"agree": 3, "disagree": 0}}, "r²SCAN against r²SCAN+rVV10": {"on_each_member's_sign": {"agree": 2, "disagree": 0, "too_close_to_tell": 1}, "on_each_pair's_order": {"agree": 3, "disagree": 0}, "mean_difference": 0.0243, "mean_absolute_difference_as_percent_of_the_mean_size": 12.7, "mean_absolute_difference_in_changes_between_members_as_percent_of_their_mean_size": 11.2}, "PBEsol against r²SCAN+rVV10": {"on_each_member's_sign": {"agree": 2, "disagree": 0, "too_close_to_tell": 1}, "on_each_pair's_order": {"agree": 3, "disagree": 0}, "mean_difference": 0.016, "mean_absolute_difference_as_percent_of_the_mean_size": 8.0, "mean_absolute_difference_in_changes_between_members_as_percent_of_their_mean_size": 6.4}, "LDA against r²SCAN+rVV10": {"on_each_member's_sign": {"agree": 2, "disagree": 0, "too_close_to_tell": 1}, "on_each_pair's_order": {"agree": 3, "disagree": 0}, "mean_difference": -0.0157, "mean_absolute_difference_as_percent_of_the_mean_size": 10.2, "mean_absolute_difference_in_changes_between_members_as_percent_of_their_mean_size": 9.6}, "HSE06 against r²SCAN+rVV10": {"on_each_member's_sign": {"agree": 2, "disagree": 0, "too_close_to_tell": 1}, "on_each_pair's_order": {"agree": 3, "disagree": 0}, "mean_difference": 0.0127, "mean_absolute_difference_as_percent_of_the_mean_size": 9.2, "mean_absolute_difference_in_changes_between_members_as_percent_of_their_mean_size": 7.5}}}, {"quantity": "the highest climb to pass the defect, in the harder direction, less the clean wall's barrier, in eV", "methods_and_checks": ["Plane-wave PAW DFT at 0 K in the DFT code. The structures are r²SCAN+rVV10's, and the other methods are single points on those, scaled to their own lattices. These barriers are for a periodic cell, and none has been checked against a measurement. In AlN eight defects' effects on one changed by 100% of their mean size, on average, in a cell of twice the area."], "members": [{"member": "N in place of O, with a charge of −1", "r²SCAN+rVV10": 0.183, "r²SCAN": 0.16, "PBEsol": 0.17, "LDA": 0.201, "HSE06": 0.16}, {"member": "a vacancy of O, neutral", "r²SCAN+rVV10": 0.02, "r²SCAN": 0.017, "PBEsol": 0.034, "LDA": 0.045, "HSE06": 0.025}], "agreement": {"margin": 0.02, "all methods": {"on_each_member's_sign": {"agree": 1, "disagree": 0, "too_close_to_tell": 1}, "on_each_pair's_order": {"agree": 1, "disagree": 0}}, "r²SCAN against r²SCAN+rVV10": {"on_each_member's_sign": {"agree": 1, "disagree": 0, "too_close_to_tell": 1}, "on_each_pair's_order": {"agree": 1, "disagree": 0}, "mean_difference": -0.013, "mean_absolute_difference_as_percent_of_the_mean_size": 12.8, "mean_absolute_difference_in_changes_between_members_as_percent_of_their_mean_size": 12.3}, "PBEsol against r²SCAN+rVV10": {"on_each_member's_sign": {"agree": 1, "disagree": 0, "too_close_to_tell": 1}, "on_each_pair's_order": {"agree": 1, "disagree": 0}, "mean_difference": 0.0005, "mean_absolute_difference_as_percent_of_the_mean_size": 13.3, "mean_absolute_difference_in_changes_between_members_as_percent_of_their_mean_size": 16.6}, "LDA against r²SCAN+rVV10": {"on_each_member's_sign": {"agree": 1, "disagree": 0, "too_close_to_tell": 1}, "on_each_pair's_order": {"agree": 1, "disagree": 0}, "mean_difference": 0.0215, "mean_absolute_difference_as_percent_of_the_mean_size": 21.2, "mean_absolute_difference_in_changes_between_members_as_percent_of_their_mean_size": 4.3}, "HSE06 against r²SCAN+rVV10": {"on_each_member's_sign": {"agree": 1, "disagree": 0, "too_close_to_tell": 1}, "on_each_pair's_order": {"agree": 1, "disagree": 0}, "mean_difference": -0.009, "mean_absolute_difference_as_percent_of_the_mean_size": 13.8, "mean_absolute_difference_in_changes_between_members_as_percent_of_their_mean_size": 17.2}}}]}